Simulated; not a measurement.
{"material": "Pm-3m LaCd(110) on P-4m2 InGaSb₂(100) [zincblende (110)]", "family": "metals on semiconductors and insulators", "design": {"substrate": "InGaSb2", "film": "LaCd", "fit": 1}, "method": "One abrupt interface between two stoichiometric slabs in vacuum, at 0 K, with the film strained to the substrate. Indices are on the axes of each space group's standard setting. Each crystal was relaxed beforehand in r²SCAN+rVV10 in VASP. The learned potential PET-MAD ranked its faces and endings, and with D3 chose the arrangement, and but for magnetic metals and some other magnets set the film's thinning and inner displacements and each slab's far face, which DFT holds as they are. r²SCAN+rVV10 in our DFT code (PAW, 480 eV, dipole correction) relaxed up to 6 Å on each side of the interface, and the same atoms of each slab alone, for up to three pairs of endings. The values are those of the pair with the highest work of separation less the cost of its two cuts, which is the potential's less what the bare slabs gain in DFT. Band edges are those of the unstrained bulk crystals in HSE06, plus any spin–orbit shift from r²SCAN in VASP, lined up by the atoms' potentials in each slab's middle, and followed to the interface along any field there.", "check_against_measurements": {"summary": "The barriers were compared with published measurements on 249 pairs, whatever face was measured and with a pair's two barriers related by its measured gap, and were 0.45 eV off for electrons and 0.53 for holes (root mean square), with the largest misses on wide gaps. Their differences between two substrates under one metal beat predicting none, though for electrons only narrowly without the gaps of over 5 eV, but those between two metals on one substrate didn't: they were 0.44 eV off against 0.38, though 70% of those measured at 0.2 eV or more had the right sign. The works were compared with those of 62 pairs, mostly from liquid drops on ceramics or glass and then raised by 28% (the median by which the solid metals' calculated surface energies exceed their liquids' measured surface tensions), and were 0.76 J/m² too high on average, most of all on nitrides, SiC and diamond, and their differences were worse than predicting none (1.04 against 0.54 J/m²). The dipole is unchecked. Where two metals' barriers were calculated to differ by 0.65 eV or more, the measured difference was typically a third of that, so a ranking of metals is the calculation's, and may not hold in real contacts. The 25 electron barriers that were calculated at 0.6 eV or less, with 1.5 eV or more for holes, were 0.5 eV too low on average. About a fifth of the library was added after this comparison: most of its magnets, ordered alloys and semimetals, every crystal of over 24 atoms, and those with Pr, Nd or a noble gas. Eleven electron barriers with those metals, seven of them Cr's, were then 0.77 eV off, or 0.43 without Cr on BN, which was 2.2 eV too low. Three more were stopped unfinished.", "properties": {"electron barrier": {"bar": "missed, with an error in a change of substrate of 0.63 eV, against a bar of 0.40 and 1.31 for predicting no change", "least_change_taken_as_resolved": "0.65 eV"}, "hole barrier": {"bar": "missed, with an error in a change of substrate of 0.80 eV, against a bar of 0.40 and 1.71 for predicting no change", "least_change_taken_as_resolved": "0.8 eV"}}, "failed": {"a barrier's change between two metals on one substrate": "an error of 0.44 eV, against a bar of 0.40 and 0.38 for predicting no change", "work of separation": "an error in a change of 1.04 J/m², against a bar of 0.45 and 0.54 for predicting no change"}}, "known_limit": "Against measurements of liquid metals on crystals with a gap, this method's works of separation did worse than predicting no change. They are those of ideal, clean faces, and can be many times the measured ones, above all on diamond, SiC and nitrides.", "warnings": ["Under this face, InGaSb₂'s ordered cell has planes with unlike shares of In and Ga, where a random alloy's are alike. So its bare levels and the values belong to this ordering and ending, and needn't be the alloy's.", "InGaSb₂ is a small ordered cell, which stands for a crystal whose mixed atoms are usually disordered. Its gap and band edges may differ from a random one's by a few tenths of an eV.", "Nothing tests how far the two crystals would react in time, or whether this interface could be grown. Other faces, endings or oxygen contents can give very different values."], "caution": "Some of these results are doubtful; see the notes after them.", "substrate": {"formula": "InGaSb2", "space_group": "P-4m2", "lattice_lengths_A": [4.445, 4.445, 6.388], "face": "(100)", "cells_in_the_ending": 1, "outer_planes_before_relaxing": "InSb, GaSb at 2.2 Å", "on_the_relaxed_bare_face": "each element's outermost atom lies at a depth of 0.0 Å for Sb, 0.7 Å for In and 2.4 Å for Ga", "hse06_gap_eV": 0.11, "r2scan_rvv10_gap_without_spin_orbit_coupling_eV": 0.06, "spin_orbit_coupling_included": true, "bare_ionisation_energy_eV": 4.44, "bare_electron_affinity_eV": 4.33}, "film": {"formula": "LaCd", "space_group": "Pm-3m", "lattice_lengths_A": [3.905, 3.905, 3.905], "face": "(110)", "cells_in_the_ending": 1, "outer_planes_before_relaxing": "LaCd, LaCd at 2.8 Å", "on_the_relaxed_bare_face": "each element's outermost atom lies at a depth of 0.0 Å for La and 0.1 Å for Cd", "note": "The lattice lengths are the unstrained crystal's, and the bare levels the strained film's.", "bare_work_function_eV": 3.38}, "fit": "4 cells of LaCd(110) on 3 of InGaSb₂(100), with [001] along [011], in 85.2 Å² and 100 atoms; the film is strained by +0.2% and −1.4% in the plane and +0.7% along its normal", "values": {"electron_barrier_eV": -0.18, "hole_barrier_eV": 0.3, "work_of_separation_J_per_m2": 1.54, "shortest_distance_across_A": 2.89, "interface_dipole_eV": -0.77}, "standard_errors": {"work_of_separation_J_per_m2": 0.02, "electron_barrier_eV": 0.2, "hole_barrier_eV": 0.2, "interface_dipole_eV": 0.2, "shortest_distance_across_A": 0.01}, "definitions": {"electron_barrier_eV": "The substrate's conduction edge less the Fermi level.", "hole_barrier_eV": "The Fermi level less the substrate's valence edge.", "work_of_separation_J_per_m2": "The energy to part the interface into two relaxed slabs, with the film still strained.", "shortest_distance_across_A": "The shortest distance between an atom of the substrate and one of the film.", "interface_dipole_eV": "How far joining raises the film's levels against the substrate's, from where a common vacuum level puts them.", "standard_errors": "Rough allowances for tied endings, a field in a slab, charge in r²SCAN's bands or a semimetal's gap on the k-mesh. They aren't statistical, and leave out the method's own error."}, "search": ["the learned potential PET-MAD, with D3's dispersion, relaxed 32 placings of 2 pairs of endings, and has a work of separation of 1.55 J/m² for this one", "InGaSb₂ ends, before relaxing and in one cell of its face, in InSb, GaSb at 2.2 Å", "LaCd ends, before relaxing and in one cell of its face, in LaCd, LaCd at 2.8 Å", "InGaSb₂'s indices are on its ordered cell's axes, and its (100) is the (110) face of its parent zincblende"], "other_endings": ["in the same DFT with InGaSb₂ ending in GaSb, InSb at 2.2 Å, which ranks 0.04 J/m² behind: electron barrier −0.26 eV, hole barrier 0.38 eV, dipole −0.83 eV and work of separation 1.50 J/m², with a bare ionisation energy of 4.59 eV for InGaSb₂ and Cd–Sb nearest across (its joined cell's furthest atom, of La, moved 1.52 Å; less sure, for charge in r²SCAN's own bands, a negative barrier and a rearranged joined cell)", "another pair of endings ties with the first, in this ranking or in the potential's alone, so its values could have come first"], "bonding": "shortest distance across 2.89 Å (Cd–In, the film's atom first); contacts within 1.17 times their covalent radii and 0.7 Å of both atoms' shortest: Cd–In 4.7 per nm² at 2.89–3.17 Å, La–Sb 8.2 per nm² at 3.09–3.63 Å, La–In 5.9 per nm² at 3.14–3.48 Å, Cd–Sb 1.2 per nm² at 3.20 Å", "structure": {"cell_A": [[4.445, 6.388, 0.0], [-8.889, 6.388, 0.0], [0.0, 0.0, 48.0]], "symbols": "Ga Sb In Sb Ga Sb In Sb Ga Sb In Sb Ga Sb In Sb Ga Sb In Sb Ga Sb In Sb Ga Sb In Sb Ga Sb In Sb Ga Sb In Sb Ga Sb In Sb Ga Sb In Sb Ga Sb In Sb Ga Sb In Sb Ga Sb In Sb Ga Sb In Sb La Cd La Cd La Cd La Cd La Cd La Cd La Cd La Cd La Cd La Cd La Cd La Cd La Cd La Cd La Cd La Cd La Cd La Cd La Cd La Cd", "substrate_atoms": 60, "positions_from_the_learned_potential_A": [[-2.23, 9.15, 7.92], [-4.45, 7.95, 7.06], [-4.44, 6.47, 9.49], [-2.22, 11.12, 9.65], [-2.22, 9.58, 11.82], [-4.44, 8.1, 11.82], [-4.44, 6.39, 14.04], [-2.22, 11.07, 14.04], [-2.22, 9.58, 16.26], [-4.44, 8.1, 16.26], [-4.44, 6.39, 18.49], [-2.22, 11.07, 18.49], [-2.22, 9.58, 20.71], [-4.44, 8.1, 20.71], [-4.47, 6.45, 22.97], [-2.18, 11.05, 22.95], [-2.25, 9.71, 25.26], [-4.38, 8.1, 25.26], [-4.21, 6.54, 27.65], [-6.8, 5.08, 27.39], [-6.67, 9.15, 7.92], [-0.0, 1.56, 7.06], [0.0, 0.08, 9.49], [2.22, 4.74, 9.65], [2.22, 3.19, 11.82], [0.0, 1.71, 11.82], [0.0, 0.0, 14.04], [2.22, 4.68, 14.04], [2.22, 3.19, 16.26], [0.0, 1.71, 16.26], [0.0, 0.0, 18.49], [2.22, 4.68, 18.49], [2.22, 3.19, 20.71], [0.0, 1.71, 20.71], [-4.41, 12.72, 22.88], [2.21, 4.71, 22.91], [-6.58, 9.6, 25.09], [0.02, 1.8, 24.97], [-0.32, 0.59, 27.42], [2.4, 4.6, 27.34], [-2.23, 2.76, 7.92], [-0.0, 7.95, 7.06], [0.0, 6.47, 9.49], [-2.22, 4.74, 9.65], [-2.22, 3.19, 11.82], [-0.0, 8.1, 11.82], [-0.0, 6.39, 14.04], [-2.22, 4.68, 14.04], [-2.22, 3.19, 16.26], [-0.0, 8.1, 16.26], [-0.0, 6.39, 18.49], [-2.22, 4.68, 18.49], [-2.22, 3.19, 20.71], [-0.0, 8.1, 20.71], [-0.05, 6.41, 22.98], [-2.28, 4.72, 22.86], [-2.28, 3.08, 24.9], [-0.09, 8.05, 25.33], [-0.07, 6.03, 27.47], [-2.34, 4.22, 27.26], [-4.28, 11.63, 40.94], [-5.39, 5.24, 40.73], [-2.08, 10.03, 38.05], [-7.63, 6.85, 38.28], [-4.3, 11.64, 35.36], [-5.41, 5.25, 35.36], [-2.2, 10.04, 32.62], [-7.43, 7.01, 32.46], [-4.43, 11.51, 29.95], [-5.49, 5.58, 30.27], [0.16, 8.43, 40.94], [-0.95, 2.04, 40.73], [2.37, 6.84, 38.05], [-3.18, 3.65, 38.28], [0.15, 8.44, 35.36], [-0.96, 2.06, 35.36], [2.58, 6.77, 32.75], [-3.37, 3.33, 32.3], [-0.53, 9.1, 28.66], [-1.37, 2.01, 29.96], [-6.51, 8.43, 40.94], [-3.17, 8.43, 40.73], [-4.3, 6.84, 38.05], [-5.4, 10.04, 38.28], [-6.52, 8.44, 35.36], [-3.19, 8.44, 35.36], [-4.14, 6.7, 32.87], [-5.55, 9.7, 32.45], [-6.91, 8.56, 29.52], [-3.57, 8.31, 30.09], [-2.06, 5.24, 40.94], [1.27, 5.24, 40.73], [0.15, 3.64, 38.05], [-0.96, 6.85, 38.28], [-2.08, 5.25, 35.36], [1.26, 5.25, 35.36], [0.08, 3.76, 32.59], [-0.7, 7.15, 32.44], [-2.07, 5.39, 30.1], [1.1, 6.11, 30.09]], "relaxed_positions_A": [[-2.23, 9.15, 7.92], [-4.45, 7.95, 7.06], [-4.44, 6.47, 9.49], [-2.22, 11.12, 9.65], [-2.22, 9.58, 11.82], [-4.44, 8.1, 11.82], [-4.44, 6.39, 14.04], [-2.22, 11.07, 14.04], [-2.22, 9.58, 16.26], [-4.44, 8.1, 16.26], [-4.44, 6.39, 18.49], [-2.22, 11.07, 18.49], [-2.22, 9.58, 20.71], [-4.44, 8.1, 20.71], [-4.45, 6.46, 22.98], [-2.17, 11.07, 22.93], [-2.22, 9.74, 25.25], [-4.36, 8.13, 25.23], [-4.22, 6.68, 27.68], [-6.75, 5.1, 27.39], [-6.67, 9.15, 7.92], [-0.0, 1.56, 7.06], [0.0, 0.08, 9.49], [2.22, 4.74, 9.65], [2.22, 3.19, 11.82], [0.0, 1.71, 11.82], [0.0, 0.0, 14.04], [2.22, 4.68, 14.04], [2.22, 3.19, 16.26], [0.0, 1.71, 16.26], [0.0, 0.0, 18.49], [2.22, 4.68, 18.49], [2.22, 3.19, 20.71], [0.0, 1.71, 20.71], [-4.4, 12.75, 22.9], [2.23, 4.73, 22.88], [-6.55, 9.64, 25.06], [0.04, 1.84, 24.98], [-0.3, 0.62, 27.44], [2.39, 4.66, 27.3], [-2.23, 2.76, 7.92], [-0.0, 7.95, 7.06], [0.0, 6.47, 9.49], [-2.22, 4.74, 9.65], [-2.22, 3.19, 11.82], [0.0, 8.1, 11.82], [0.0, 6.39, 14.04], [-2.22, 4.68, 14.04], [-2.22, 3.19, 16.26], [0.0, 8.1, 16.26], [0.0, 6.39, 18.49], [-2.22, 4.68, 18.49], [-2.22, 3.19, 20.71], [0.0, 8.1, 20.71], [-0.04, 6.4, 22.98], [-2.28, 4.72, 22.85], [-2.29, 3.1, 24.92], [-0.08, 8.03, 25.31], [-0.09, 6.04, 27.51], [-2.42, 4.31, 27.24], [-4.32, 11.61, 41.04], [-5.43, 5.22, 40.83], [-2.12, 10.01, 38.15], [-7.67, 6.83, 38.38], [-4.34, 11.62, 35.46], [-5.45, 5.23, 35.46], [-2.25, 10.02, 32.63], [-7.39, 7.03, 32.5], [-4.42, 11.51, 29.93], [-5.53, 5.65, 30.29], [0.12, 8.41, 41.04], [-0.99, 2.03, 40.83], [2.33, 6.82, 38.15], [-3.22, 3.63, 38.38], [0.11, 8.42, 35.46], [-1.0, 2.04, 35.46], [2.66, 6.59, 32.78], [-3.37, 3.19, 32.42], [-0.5, 9.12, 28.76], [-1.44, 1.97, 30.06], [-6.55, 8.41, 41.04], [-3.21, 8.41, 40.83], [-4.34, 6.82, 38.15], [-5.44, 10.02, 38.38], [-6.56, 8.42, 35.46], [-3.23, 8.42, 35.46], [-4.03, 6.55, 32.94], [-5.57, 9.57, 32.5], [-6.98, 8.65, 29.53], [-3.61, 8.28, 30.13], [-2.1, 5.22, 41.04], [1.23, 5.22, 40.83], [0.11, 3.62, 38.15], [-1.0, 6.83, 38.38], [-2.11, 5.23, 35.46], [1.22, 5.23, 35.46], [0.0, 3.76, 32.64], [-0.66, 7.12, 32.51], [-2.13, 5.37, 30.13], [1.1, 6.03, 30.14]], "largest_force_eV_per_A": 0.042}, "notes_on_the_results": {"warnings": ["r²SCAN inverts InGaSb₂'s bands, at least with spin–orbit coupling, so its shifts are those of its p and s levels at Γ, which were told apart once beforehand. Its edges are less sure for that.", "The Fermi level has reached r²SCAN's own conduction band, whose carriers hold it back, so the barriers are less sure. The edges are read just behind the relaxed atoms.", "A negative barrier's size isn't reliable, since the edges were corrected after the charge had settled, and the k-mesh misses the band's extremum. It means that there is little or no barrier, and that the other is about the gap.", "The joined cell has rearranged, moving an atom of La in LaCd by 1.5 Å, and another search could end elsewhere."]}, "run_times": ["structure search with the learned potential PET-MAD and D3 (100 atoms): 160 s on 16 vCPUs (AMD EPYC).", "r²SCAN+rVV10 potentials and edges of a bulk crystal in our DFT code (4 atoms): 4 s on 16 vCPUs (AMD EPYC).", "HSE06 band edges of a bulk crystal in our DFT code (4 atoms): 6 s on 16 vCPUs (AMD EPYC).", "r²SCAN+rVV10 relaxation of a slab in our DFT code, 5 runs (40 to 100 atoms): 80 to 586 s each on 16 vCPUs (AMD EPYC, Intel Xeon).", "r²SCAN+rVV10 single point of a slab in our DFT code, 5 runs (40 to 100 atoms): 80 to 514 s each on 16 vCPUs (AMD EPYC, Intel Xeon)."]}